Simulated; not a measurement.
{"series": "Au clusters on Pt(111)", "what_changes": "the number of atoms", "about": "These values are gathered from the members' own records, and the series may have further members that aren't given here. A pair of members is compared in the methods that have both. The methods disagree on it if two put it in opposite orders, each by more than any stated margin, and it's otherwise too close to tell if one is within that margin. Signs are counted likewise. A percentage is null where the mean size is within the margin. Agreement between methods doesn't show that they're right.", "quantities": [{"quantity": "heaped less flat, for the whole cluster (positive if flat is lower), in eV", "methods_and_checks": ["Slab DFT in our DFT code, on the lowest flat and heaped clusters that a search with learned potentials and DFT found. Each semilocal method relaxed those, and any hybrid's or VASP's values are single points. A positive binding is a gain. One that breaks or much stretches a bond of the slab counts as reacted, and is used only where no other was found, or where most clusters react. A cluster is heaped if an atom sits on top of others, or stands over 1.2 Å above one and clearly further from the slab, so an upright one counts. Any other is called flat, and can be tilted, puckered or even three-dimensional. Either may be a saddle. This method missed our own marks against measurements. In r²SCAN+rVV10, dimers' binding on metals had a median error of 47% (0.09 eV; always guessing the measured median gives 34%), too strong in 6 of 14, with the right sign in 10 of 11 changes over 0.1 eV. Lone atoms' binding, nearly all on metals, had a median error of 26% (0.53 eV; always guessing the measured median gives 15%), too strong in 21 of 26, with the right sign in 48 of 62 changes over 0.1 eV. Whether the flat cluster of six is the lower gave the observed wetting in 50 of 59 pairs, and wrongly said 'wets' in 9 and 'does not wet' in 0, while guessing that metals alone are wetted gets 50. No nitride, silica or passivated face was among these. The search can miss a form's lowest cluster, and the slab, its mesh or a sheet's cell can be too small. A search of twice the effort from another seed, on 25 random pairs whose surface mostly stays intact, ended over 0.1 eV lower for 8 of 129 structures and as much higher for 1 (by at most 1.2 eV, or 11% of that one's binding against free atoms). It found 6 forms that the first hadn't, and missed 3. With a denser mesh (and a metal one layer thicker) or a wider sheet, the binding per atom of 12 clusters of four against free atoms moved by at most 0.09 eV (2%). Heaped less flat moved by at most 0.11 eV (10% of its mean size), but for one case whose new search missed the lowest heap, by 2.0 eV."], "members": [{"member": "2 atoms", "note": "Its own record lists doubts.", "r²SCAN+rVV10": 1.58, "RPBE": 0.91, "PBEsol": 1.44}, {"member": "3 atoms", "note": "Its own record lists doubts.", "r²SCAN+rVV10": 0.74, "RPBE": 0.26, "PBEsol": 0.67}, {"member": "4 atoms", "note": "Its own record lists doubts.", "r²SCAN+rVV10": 0.44, "RPBE": 0.07, "PBEsol": 0.38}, {"member": "5 atoms", "note": "Its own record lists doubts.", "r²SCAN+rVV10": 0.47, "RPBE": 0.21, "PBEsol": 0.44}, {"member": "6 atoms", "note": "Its own record lists doubts.", "r²SCAN+rVV10": 0.41, "RPBE": 0.29, "PBEsol": 0.41}], "agreement": {"margin": 0.05, "all methods": {"on_each_member's_sign": {"agree": 5, "disagree": 0}, "on_each_pair's_order": {"agree": 5, "disagree": 1, "too_close_to_tell": 4}}, "RPBE against r²SCAN+rVV10": {"on_each_member's_sign": {"agree": 5, "disagree": 0}, "on_each_pair's_order": {"agree": 5, "disagree": 1, "too_close_to_tell": 4}, "mean_difference": -0.38, "mean_absolute_difference_as_percent_of_the_mean_size": 52.2, "mean_absolute_difference_in_changes_between_members_as_percent_of_their_mean_size": 50.0}, "PBEsol against r²SCAN+rVV10": {"on_each_member's_sign": {"agree": 5, "disagree": 0}, "on_each_pair's_order": {"agree": 7, "disagree": 0, "too_close_to_tell": 3}, "mean_difference": -0.06, "mean_absolute_difference_as_percent_of_the_mean_size": 8.2, "mean_absolute_difference_in_changes_between_members_as_percent_of_their_mean_size": 12.1}}}, {"quantity": "binding of the last atom, against a lone adatom, in eV", "methods_and_checks": ["Slab DFT in our DFT code, on the lowest flat and heaped clusters that a search with learned potentials and DFT found. Each semilocal method relaxed those, and any hybrid's or VASP's values are single points. A positive binding is a gain. One that breaks or much stretches a bond of the slab counts as reacted, and is used only where no other was found, or where most clusters react. A cluster is heaped if an atom sits on top of others, or stands over 1.2 Å above one and clearly further from the slab, so an upright one counts. Any other is called flat, and can be tilted, puckered or even three-dimensional. Either may be a saddle. This method missed our own marks against measurements. In r²SCAN+rVV10, dimers' binding on metals had a median error of 47% (0.09 eV; always guessing the measured median gives 34%), too strong in 6 of 14, with the right sign in 10 of 11 changes over 0.1 eV. Lone atoms' binding, nearly all on metals, had a median error of 26% (0.53 eV; always guessing the measured median gives 15%), too strong in 21 of 26, with the right sign in 48 of 62 changes over 0.1 eV. Whether the flat cluster of six is the lower gave the observed wetting in 50 of 59 pairs, and wrongly said 'wets' in 9 and 'does not wet' in 0, while guessing that metals alone are wetted gets 50. No nitride, silica or passivated face was among these. The search can miss a form's lowest cluster, and the slab, its mesh or a sheet's cell can be too small. A search of twice the effort from another seed, on 25 random pairs whose surface mostly stays intact, ended over 0.1 eV lower for 8 of 129 structures and as much higher for 1 (by at most 1.2 eV, or 11% of that one's binding against free atoms). It found 6 forms that the first hadn't, and missed 3. With a denser mesh (and a metal one layer thicker) or a wider sheet, the binding per atom of 12 clusters of four against free atoms moved by at most 0.09 eV (2%). Heaped less flat moved by at most 0.11 eV (10% of its mean size), but for one case whose new search missed the lowest heap, by 2.0 eV."], "members": [{"member": "2 atoms", "note": "Its own record lists doubts.", "r²SCAN+rVV10": 0.17, "RPBE": 0.06, "PBEsol": 0.21}, {"member": "3 atoms", "note": "Its own record lists doubts.", "r²SCAN+rVV10": 0.32, "RPBE": 0.12, "PBEsol": 0.38}, {"member": "4 atoms", "note": "Its own record lists doubts.", "r²SCAN+rVV10": 0.39, "RPBE": 0.16, "PBEsol": 0.44}, {"member": "5 atoms", "note": "Its own record lists doubts.", "r²SCAN+rVV10": 0.45, "RPBE": 0.23, "PBEsol": 0.49}, {"member": "6 atoms", "note": "Its own record lists doubts.", "r²SCAN+rVV10": 0.49, "RPBE": 0.26, "PBEsol": 0.52}], "agreement": {"margin": 0.05, "all methods": {"on_each_member's_sign": {"agree": 5, "disagree": 0}, "on_each_pair's_order": {"agree": 7, "disagree": 0, "too_close_to_tell": 3}}, "RPBE against r²SCAN+rVV10": {"on_each_member's_sign": {"agree": 5, "disagree": 0}, "on_each_pair's_order": {"agree": 8, "disagree": 0, "too_close_to_tell": 2}, "mean_difference": -0.198, "mean_absolute_difference_as_percent_of_the_mean_size": 54.4, "mean_absolute_difference_in_changes_between_members_as_percent_of_their_mean_size": 35.1}, "PBEsol against r²SCAN+rVV10": {"on_each_member's_sign": {"agree": 5, "disagree": 0}, "on_each_pair's_order": {"agree": 8, "disagree": 0, "too_close_to_tell": 2}, "mean_difference": 0.044, "mean_absolute_difference_as_percent_of_the_mean_size": 12.1, "mean_absolute_difference_in_changes_between_members_as_percent_of_their_mean_size": 9.1}}}, {"quantity": "energy per atom over the bulk metal, in eV", "methods_and_checks": ["Slab DFT in our DFT code, on the lowest flat and heaped clusters that a search with learned potentials and DFT found. Each semilocal method relaxed those, and any hybrid's or VASP's values are single points. A positive binding is a gain. One that breaks or much stretches a bond of the slab counts as reacted, and is used only where no other was found, or where most clusters react. A cluster is heaped if an atom sits on top of others, or stands over 1.2 Å above one and clearly further from the slab, so an upright one counts. Any other is called flat, and can be tilted, puckered or even three-dimensional. Either may be a saddle. This method missed our own marks against measurements. In r²SCAN+rVV10, dimers' binding on metals had a median error of 47% (0.09 eV; always guessing the measured median gives 34%), too strong in 6 of 14, with the right sign in 10 of 11 changes over 0.1 eV. Lone atoms' binding, nearly all on metals, had a median error of 26% (0.53 eV; always guessing the measured median gives 15%), too strong in 21 of 26, with the right sign in 48 of 62 changes over 0.1 eV. Whether the flat cluster of six is the lower gave the observed wetting in 50 of 59 pairs, and wrongly said 'wets' in 9 and 'does not wet' in 0, while guessing that metals alone are wetted gets 50. No nitride, silica or passivated face was among these. The search can miss a form's lowest cluster, and the slab, its mesh or a sheet's cell can be too small. A search of twice the effort from another seed, on 25 random pairs whose surface mostly stays intact, ended over 0.1 eV lower for 8 of 129 structures and as much higher for 1 (by at most 1.2 eV, or 11% of that one's binding against free atoms). It found 6 forms that the first hadn't, and missed 3. With a denser mesh (and a metal one layer thicker) or a wider sheet, the binding per atom of 12 clusters of four against free atoms moved by at most 0.09 eV (2%). Heaped less flat moved by at most 0.11 eV (10% of its mean size), but for one case whose new search missed the lowest heap, by 2.0 eV."], "members": [{"member": "2 atoms", "note": "Its own record lists doubts.", "r²SCAN+rVV10": 0.38, "RPBE": 0.11, "PBEsol": 0.4}, {"member": "3 atoms", "note": "Its own record lists doubts.", "r²SCAN+rVV10": 0.3, "RPBE": 0.08, "PBEsol": 0.31}, {"member": "4 atoms", "note": "Its own record lists doubts.", "r²SCAN+rVV10": 0.24, "RPBE": 0.06, "PBEsol": 0.25}, {"member": "5 atoms", "note": "Its own record lists doubts.", "r²SCAN+rVV10": 0.19, "RPBE": 0.03, "PBEsol": 0.21}, {"member": "6 atoms", "note": "Its own record lists doubts.", "r²SCAN+rVV10": 0.16, "RPBE": 0.0, "PBEsol": 0.17}], "agreement": {"margin": 0.04, "all methods": {"on_each_member's_sign": {"agree": 3, "disagree": 0, "too_close_to_tell": 2}, "on_each_pair's_order": {"agree": 6, "disagree": 0, "too_close_to_tell": 4}}, "RPBE against r²SCAN+rVV10": {"on_each_member's_sign": {"agree": 3, "disagree": 0, "too_close_to_tell": 2}, "on_each_pair's_order": {"agree": 6, "disagree": 0, "too_close_to_tell": 4}, "mean_difference": -0.198, "mean_absolute_difference_as_percent_of_the_mean_size": 78.0, "mean_absolute_difference_in_changes_between_members_as_percent_of_their_mean_size": 50.9}, "PBEsol against r²SCAN+rVV10": {"on_each_member's_sign": {"agree": 5, "disagree": 0}, "on_each_pair's_order": {"agree": 8, "disagree": 0, "too_close_to_tell": 2}, "mean_difference": 0.014, "mean_absolute_difference_as_percent_of_the_mean_size": 5.5, "mean_absolute_difference_in_changes_between_members_as_percent_of_their_mean_size": 5.5}}}]}